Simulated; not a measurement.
{"formula": "Mn2BiTe", "space_group": "P-6m2", "property": "plasma frequency and Fermi velocity", "method": {"name": "r²SCAN", "program": "The DFT code and BoltzTraP2 26.3.1", "known_error": "In our tests on 28 metals, its plasma frequencies missed the measured ones by 13% in the median and were mostly too high, most of all in the magnets Fe and FeSn, at 1.7 and 2.6 times the measured."}, "notes": ["BoltzTraP2 interpolated the bands from 1536 irreducible k-points. The sums over the Fermi surface are at 300 K, without spin–orbit coupling. The plasma frequency is Drude's, unscreened. All electrons are taken to have one mean free path λ, which isn't calculated. Correlations that make electrons heavier are left out.", "These are the figures of the magnetic order that is given, and can change much with that order.", "The remaining notes are on the crystal's structure and ground state.", "r²SCAN can give a metal moments that are too large, or that the real one lacks, and can choose the wrong order.", "r²SCAN's large moments on Mn made several metals' volumes over 5% too large in our tests."], "values": {"plasma_frequency_eV": 2.49, "rms_fermi_velocity_1e5_m_per_s": 4.7, "resistivity_times_mean_free_path_1e-16_ohm_m2": 41.8, "lowest_plasma_frequency_eV": 1.29, "highest_plasma_frequency_eV": 2.9, "resistivity_times_mean_free_path_along_best_axis_1e-16_ohm_m2": 31.2, "resistivity_times_mean_free_path_along_worst_axis_1e-16_ohm_m2": 129}, "structure": {"cell": {"a": 4.073, "c": 6.833}, "sites": [["Mn", "2g", 0, 0, 0.2576], ["Bi", "1c", "1/3", "2/3", 0], ["Te", "1f", "2/3", "1/3", 0.5]], "relaxed_in": "r²SCAN", "starting_structure": "a guess, made by putting other elements into a known structure and scaling its cell"}, "ground_state": {"method": "r²SCAN", "program": "dft", "energy_above_hull_meV_per_atom": 99, "magnetic_order": "antiferromagnetic"}, "notes_on_the_results": {"notes": ["The plasma frequency is 2.90 eV in the ab plane and 1.29 along c, with a root mean square of 2.49. On their own k-mesh, these sums have 0.26 states per eV and atom at the Fermi level.", "The resistivity times λ is 31.2 × 10⁻¹⁶ Ω m² in the ab plane and 129 along c, with a harmonic mean of 41.8."]}, "run_times": {"this_property": ["r²SCAN single point with band energies, 10 runs (8 atoms, 1,280 k-points, spin-polarised): from 24 s (bands at 57 k-points) to 57 s (bands at 768 k-points) on 16 vCPUs (AMD EPYC), summing to 7.6 min.", "BoltzTraP2, band interpolation and Boltzmann transport, 5 runs (8 atoms, 10 bands): from 11 s (57 irreducible k-points) to 34 s (1,536 irreducible k-points) on 4 vCPUs (AMD EPYC), summing to 86 s.", "Together these used 2.1 vCPU-hours."]}}